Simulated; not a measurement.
{"material": "Fm-3m Rb₂PtCl₆(110) on F-43m GaP(110)", "family": "junctions of semiconductors and insulators", "design": {"substrate": "GaP", "film": "Rb2PtCl6", "fit": 1}, "method": "One abrupt interface between two stoichiometric slabs in vacuum, at 0 K, with the film strained to the substrate. Indices are on the axes of each space group's standard setting. Each crystal was relaxed beforehand in r²SCAN+rVV10 in VASP. The learned potential PET-MAD ranked its faces and endings, and with D3 chose the arrangement, and but for magnetic metals and some other magnets set the film's thinning and inner displacements and each slab's far face, which DFT holds as they are. r²SCAN+rVV10 in our DFT code (PAW, 480 eV, dipole correction) relaxed up to 6 Å on each side of the interface, and the same atoms of each slab alone, for up to three pairs of endings. The values are those of the pair with the highest work of separation less the cost of its two cuts, which is the potential's less what the bare slabs gain in DFT. Band edges are those of the unstrained bulk crystals in HSE06, plus any spin–orbit shift from r²SCAN in VASP, lined up by the atoms' potentials in each slab's middle, and followed to the interface along any field there.", "check_against_measurements": {"summary": "The valence offsets were compared with published measurements on 103 pairs, whatever face was measured, and the conduction offsets on 40, many of them derived from measured gaps. They were 0.91 and 0.93 eV off (root mean square). Half of the valence offsets were within 0.38 eV, but 19 missed by over 1 eV, and the worst by 3.9 eV. Sorted afterwards, those with a face that is said to be made neutral by a partly filled plane, or with a warning of a field, did no better than predicting no change, and those with a gap of over 6 eV were about 1.2 eV off. The work and the dipole are unchecked. About a fifth of the library was added after this comparison: most of its magnets, ordered alloys and semimetals, every crystal of over 24 atoms, and those with Pr, Nd or a noble gas.", "properties": {"valence offset": {"bar": "missed, with a mean error in a change of 0.92 eV, against a bar of 0.35 and 1.76 for predicting no change", "least_change_taken_as_resolved": "0.95 eV"}, "conduction offset": {"bar": "missed, with a mean error in a change of 0.70 eV, against a bar of 0.35 and 1.42 for predicting no change", "least_change_taken_as_resolved": "0.95 eV"}}}, "known_limit": "Our DFT code often warns that a k-mesh, which is shifted off Γ, lacks the crystal's symmetry. For 107 bulk crystals with that warning, the HSE06 gaps were within 0.1 eV of VASP's. Its effect on the slabs is untested.", "warnings": ["Nothing tests how far the two crystals would react in time, or whether this interface could be grown. Other faces, endings or oxygen contents can give very different values."], "caution": "Some of these results are doubtful; see the notes after them.", "substrate": {"formula": "GaP", "space_group": "F-43m", "lattice_lengths_A": [5.434, 5.434, 5.434], "face": "(110)", "cells_in_the_ending": 1, "outer_planes_before_relaxing": "GaP, GaP at 1.9 Å", "on_the_relaxed_bare_face": "each element's outermost atom lies at a depth of 0.0 Å for P and 0.6 Å for Ga", "hse06_gap_eV": 2.21, "r2scan_rvv10_gap_without_spin_orbit_coupling_eV": 1.79, "spin_orbit_coupling_included": true, "bare_ionisation_energy_eV": 5.75, "bare_electron_affinity_eV": 3.54}, "film": {"formula": "Rb2PtCl6", "space_group": "Fm-3m", "lattice_lengths_A": [9.836, 9.836, 9.836], "face": "(110)", "cells_in_the_ending": 1, "outer_planes_before_relaxing": "Cl₂, Rb₂PtCl₂ at 1.6 Å (the cut goes through a plane of Cl₄, and leaves it partly filled, with Cl₂)", "on_the_relaxed_bare_face": "each element's outermost atom lies at a depth of 0.0 Å for Cl, 1.6 Å for Pt and 1.8 Å for Rb", "note": "The lattice lengths are the unstrained crystal's, and the bare levels the strained film's.", "hse06_gap_eV": 3.02, "r2scan_rvv10_gap_without_spin_orbit_coupling_eV": 2.03, "spin_orbit_coupling_included": true, "bare_ionisation_energy_eV": 7.99, "bare_electron_affinity_eV": 4.98}, "fit": "1 cell of Rb₂PtCl₆(110) on 3 of GaP(110), with [1-10] along [1-1-2], in 62.6 Å² and 114 atoms; the film is strained by −4.3% and −4.3% in the plane and +4.2% along its normal", "values": {"valence_offset_eV": -1.15, "conduction_offset_eV": -0.35, "work_of_separation_J_per_m2": 0.42, "shortest_distance_across_A": 2.08, "interface_dipole_eV": 1.1, "alignment": "staggered (type II), with the lower conduction edge in Rb₂PtCl₆ and the higher valence edge in GaP"}, "standard_errors": {}, "definitions": {"valence_offset_eV": "The film's valence edge less the substrate's.", "conduction_offset_eV": "The film's conduction edge less the substrate's.", "work_of_separation_J_per_m2": "The energy to part the interface into two relaxed slabs, with the film still strained.", "shortest_distance_across_A": "The shortest distance between an atom of the substrate and one of the film.", "interface_dipole_eV": "How far joining raises the film's levels against the substrate's, from where a common vacuum level puts them."}, "search": ["the learned potential PET-MAD, with D3's dispersion, relaxed 32 placings, and has a work of separation of 0.37 J/m² for this one", "GaP ends, before relaxing and in one cell of its face, in GaP, GaP at 1.9 Å", "Rb₂PtCl₆ ends, before relaxing and in one cell of its face, in Cl₂, Rb₂PtCl₂ at 1.6 Å (the cut goes through a plane of Cl₄, and leaves it partly filled, with Cl₂)"], "other_endings": [], "bonding": "shortest distance across 2.08 Å (Cl–P, the film's atom first); contacts within 1.17 times their covalent radii and 0.7 Å of both atoms' shortest: Cl–P 1.6 per nm² at 2.08 Å, Cl–Ga 3.2 per nm² at 2.35 Å", "structure": {"cell_A": [[3.843, 5.434, 0.0], [-7.685, 5.434, 0.0], [0.0, 0.0, 56.0]], "symbols": "Ga P Ga P Ga P Ga P Ga P Ga P Ga P Ga P Ga P Ga P Ga P Ga P Ga P Ga P Ga P Ga P Ga P Ga P Ga P Ga P Ga P Ga P Ga P Ga P Ga P Ga P Ga P Ga P Ga P Ga P Cl Cl Rb Rb Pt Cl Cl Cl Cl Cl Cl Rb Rb Pt Cl Cl Cl Cl Cl Cl Rb Rb Pt Cl Cl Cl Cl Cl Cl Rb Rb Pt Cl Cl Cl Cl Cl Cl Rb Rb Pt Cl Cl Cl Cl Cl Cl Rb Rb Pt Cl Cl Cl Cl", "substrate_atoms": 60, "positions_from_the_learned_potential_A": [[-1.93, 7.77, 7.93], [-3.85, 6.64, 7.33], [-3.84, 5.44, 9.38], [-5.77, 4.08, 9.46], [-1.92, 8.14, 11.39], [-3.84, 6.77, 11.35], [-3.84, 5.43, 13.29], [-1.92, 9.51, 13.29], [-1.92, 8.15, 15.21], [-3.84, 6.79, 15.21], [-3.84, 5.43, 17.13], [-1.92, 9.51, 17.13], [-1.92, 8.15, 19.05], [-3.84, 6.79, 19.05], [-3.87, 5.45, 20.98], [-1.92, 9.48, 21.01], [-1.93, 8.19, 23.02], [-3.83, 6.78, 22.93], [-3.99, 5.31, 24.76], [-1.99, 9.39, 25.06], [-5.77, 7.77, 7.93], [-0.01, 1.2, 7.33], [-0.0, 0.0, 9.38], [1.92, 4.08, 9.46], [-5.76, 8.14, 11.39], [-0.0, 1.34, 11.35], [0.0, 0.0, 13.29], [1.92, 4.08, 13.29], [1.92, 2.72, 15.21], [0.0, 1.36, 15.21], [0.0, 0.0, 17.13], [1.92, 4.08, 17.13], [1.92, 2.72, 19.05], [0.0, 1.36, 19.05], [-3.83, 10.85, 20.95], [1.93, 4.05, 21.0], [1.93, 2.75, 23.0], [0.01, 1.37, 22.85], [-3.88, 10.54, 24.43], [1.94, 3.93, 25.05], [-1.93, 2.34, 7.93], [-0.01, 6.64, 7.33], [-0.0, 5.44, 9.38], [-1.92, 4.08, 9.46], [-1.92, 2.7, 11.39], [-0.0, 6.77, 11.35], [0.0, 5.43, 13.29], [-1.92, 4.08, 13.29], [-1.92, 2.72, 15.21], [0.0, 6.79, 15.21], [0.0, 5.43, 17.13], [-1.92, 4.08, 17.13], [-1.92, 2.72, 19.05], [-0.0, 6.79, 19.05], [0.01, 5.43, 20.96], [-1.93, 4.1, 20.92], [-1.93, 2.67, 22.75], [-0.02, 6.8, 22.87], [0.13, 5.3, 24.66], [-1.9, 4.07, 24.63], [2.46, 4.38, 48.67], [0.49, 1.61, 48.67], [-4.33, 7.1, 46.9], [-0.39, 4.32, 46.89], [3.4, 5.71, 47.02], [1.49, 7.06, 47.01], [-2.37, 9.79, 47.02], [0.49, 1.58, 45.31], [2.48, 4.39, 45.32], [-3.29, 4.39, 45.05], [-1.43, 7.03, 45.05], [1.53, 7.04, 43.36], [-2.41, 9.82, 43.36], [-2.36, 5.71, 43.37], [-4.26, 7.05, 43.36], [-0.46, 4.37, 43.36], [-1.43, 7.02, 41.69], [-3.29, 4.39, 41.69], [2.48, 4.39, 41.42], [0.49, 1.6, 41.42], [-4.26, 7.05, 39.75], [-0.47, 4.37, 39.74], [3.4, 5.71, 39.74], [1.51, 7.05, 39.74], [-2.39, 9.8, 39.74], [0.49, 1.59, 38.06], [2.48, 4.39, 38.07], [-3.29, 4.39, 37.8], [-1.43, 7.03, 37.8], [1.51, 7.05, 36.12], [-2.39, 9.8, 36.12], [-2.36, 5.71, 36.12], [-4.26, 7.05, 36.12], [-0.47, 4.36, 36.12], [-1.43, 7.02, 34.44], [-3.29, 4.39, 34.44], [2.48, 4.39, 34.18], [0.49, 1.6, 34.17], [-4.22, 6.99, 32.56], [-0.57, 4.46, 32.46], [3.4, 5.7, 32.5], [1.51, 7.08, 32.54], [-2.4, 9.78, 32.46], [0.5, 1.52, 30.75], [2.39, 4.33, 30.88], [-3.71, 4.59, 29.2], [-1.62, 7.05, 30.65], [1.26, 7.06, 29.34], [-2.87, 9.23, 28.84], [-2.13, 5.49, 27.82], [-3.84, 6.63, 26.67], [-0.51, 4.25, 28.85], [-0.48, 6.54, 26.54], [-1.51, 2.58, 26.02]], "relaxed_positions_A": [[-1.93, 7.77, 7.93], [-3.85, 6.64, 7.33], [-3.84, 5.44, 9.38], [-5.77, 4.08, 9.46], [-1.92, 8.14, 11.39], [-3.84, 6.77, 11.35], [-3.84, 5.43, 13.29], [-1.92, 9.51, 13.29], [-1.92, 8.15, 15.21], [-3.84, 6.79, 15.21], [-3.84, 5.43, 17.13], [-1.92, 9.51, 17.13], [-1.92, 8.15, 19.05], [-3.84, 6.79, 19.05], [-3.87, 5.45, 20.98], [-1.92, 9.48, 21.01], [-1.94, 8.2, 23.03], [-3.83, 6.78, 22.93], [-3.99, 5.29, 24.75], [-1.99, 9.39, 25.07], [-5.77, 7.77, 7.93], [-0.01, 1.2, 7.33], [-0.0, 0.0, 9.38], [1.92, 4.08, 9.46], [-5.76, 8.14, 11.39], [-0.0, 1.34, 11.35], [0.0, 0.0, 13.29], [1.92, 4.08, 13.29], [1.92, 2.72, 15.21], [0.0, 1.36, 15.21], [0.0, 0.0, 17.13], [1.92, 4.08, 17.13], [1.92, 2.72, 19.05], [0.0, 1.36, 19.05], [-3.83, 10.85, 20.96], [1.93, 4.06, 21.01], [1.94, 2.76, 23.02], [0.01, 1.38, 22.87], [-3.88, 10.55, 24.43], [1.93, 3.93, 25.08], [-1.93, 2.34, 7.93], [-0.01, 6.64, 7.33], [-0.0, 5.44, 9.38], [-1.92, 4.08, 9.46], [-1.92, 2.7, 11.39], [-0.0, 6.77, 11.35], [0.0, 5.43, 13.29], [-1.92, 4.08, 13.29], [-1.92, 2.72, 15.21], [0.0, 6.79, 15.21], [0.0, 5.43, 17.13], [-1.92, 4.08, 17.13], [-1.92, 2.72, 19.05], [0.0, 6.79, 19.05], [0.01, 5.43, 20.97], [-1.93, 4.11, 20.92], [-1.94, 2.68, 22.76], [-0.02, 6.81, 22.88], [0.12, 5.31, 24.67], [-1.9, 4.08, 24.63], [2.46, 4.37, 48.66], [0.5, 1.6, 48.66], [-4.32, 7.09, 46.89], [-0.39, 4.31, 46.87], [3.41, 5.7, 47.01], [1.5, 7.05, 47.0], [-2.37, 9.79, 47.01], [0.5, 1.58, 45.3], [2.48, 4.39, 45.3], [-3.29, 4.38, 45.04], [-1.43, 7.02, 45.04], [1.53, 7.03, 43.35], [-2.4, 9.81, 43.35], [-2.36, 5.7, 43.36], [-4.26, 7.04, 43.35], [-0.46, 4.36, 43.35], [-1.43, 7.02, 41.68], [-3.29, 4.38, 41.68], [2.48, 4.38, 41.41], [0.49, 1.59, 41.41], [-4.25, 7.04, 39.74], [-0.47, 4.36, 39.73], [3.41, 5.7, 39.73], [1.51, 7.04, 39.73], [-2.39, 9.79, 39.73], [0.49, 1.58, 38.05], [2.48, 4.38, 38.05], [-3.29, 4.38, 37.79], [-1.43, 7.02, 37.79], [1.51, 7.04, 36.11], [-2.39, 9.8, 36.11], [-2.36, 5.7, 36.11], [-4.26, 7.04, 36.11], [-0.46, 4.35, 36.11], [-1.43, 7.02, 34.43], [-3.29, 4.38, 34.43], [2.48, 4.38, 34.16], [0.49, 1.59, 34.16], [-4.22, 6.98, 32.53], [-0.57, 4.46, 32.42], [3.41, 5.7, 32.5], [1.51, 7.07, 32.54], [-2.4, 9.78, 32.45], [0.5, 1.53, 30.77], [2.4, 4.34, 30.87], [-3.7, 4.58, 29.24], [-1.58, 7.07, 30.71], [1.27, 7.05, 29.34], [-2.84, 9.19, 28.85], [-2.13, 5.47, 27.85], [-3.82, 6.6, 26.69], [-0.49, 4.24, 28.88], [-0.49, 6.53, 26.59], [-1.56, 2.59, 26.03]], "largest_force_eV_per_A": 0.038}, "notes_on_the_results": {"warnings": ["Rb₂PtCl₆'s bare levels, and so the dipole, are those of its partly filled plane, and may be far from a real surface's. So may the line-up, where the crystals hardly bond.", "The joined cell has rearranged, moving an atom of Cl in Rb₂PtCl₆ by 2.7 Å, and another search could end elsewhere.", "The crystals have begun to react or mix, and the values include that. These atoms have lost at least half of their shortest bonds to their own crystal, and are bonded to the other: 1 Cl of Rb₂PtCl₆ (from Pt to P)."]}, "run_times": ["structure search with the learned potential PET-MAD and D3 (114 atoms): 276 s on 16 vCPUs (AMD EPYC).", "r²SCAN+rVV10 potentials and edges of a bulk crystal in our DFT code, 2 runs (2 to 9 atoms): 3 to 17 s each on 16 vCPUs (AMD EPYC, Intel Xeon).", "HSE06 band edges of a bulk crystal in our DFT code, 2 runs (2 to 9 atoms): 8 to 9 s each on 16 vCPUs (AMD EPYC, Intel Xeon).", "r²SCAN+rVV10 relaxation of a slab in our DFT code, 3 runs (54 to 114 atoms): 46 to 340 s each on 16 vCPUs (Intel Xeon).", "r²SCAN+rVV10 single point of a slab in our DFT code, 3 runs (54 to 114 atoms): 24 to 120 s each on 16 vCPUs (AMD EPYC, Intel Xeon)."]}